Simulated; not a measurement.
{"formula": "CaIn2Te4", "space_group": "I-4", "property": "band gap", "method": {"name": "HSE06, without phonons or spin–orbit coupling, but for the values that name the coupling", "program": "dft", "known_error": "In our tests on 150 semiconductors to which it gave 1 to 4 eV, HSE06 missed the measured gap by 0.3 eV on average, and was up to about 1 eV too narrow in ionic ones."}, "notes": ["HSE06's band edges were sought on its k-mesh, at points where the ground state's bands lie at or near their edges, and where its own levels pointed to a narrower gap. So a place that symmetry doesn't fix is usually taken from those bands, and is only rough.", "The change that spin–orbit coupling makes to the gap is from HSE06 made self-consistent with it.", "In our tests on 16 gaps under 4 eV, HSE06 with the coupling was 0.2 eV narrower than measured on average, and it can be 1 eV narrower in an ionic crystal.", "Coordinates of k are in the reciprocal axes of the conventional cell."], "caution": "The crystal's structure or ground state is in some doubt; see the notes after the results.", "values": {"band_gap_eV": 2.24, "gap_type": "indirect", "valence_top_at": "near k = (0.33, 0.03, 0)", "conduction_bottom_at": "Γ", "least_direct_gap_eV": 2.3, "least_direct_gap_at": "Γ", "band_gap_with_spin_orbit_eV": 1.95, "least_direct_gap_with_spin_orbit_eV": 2.03}, "structure": {"cell": {"a": 7.285, "c": 9.566}, "sites": [["Ca", "2a", 0, 0, 0], ["In", "2b", 0, 0, 0.5], ["In", "2c", 0, 0.5, 0.25], ["Te", "8g", 0.2221, 0.2351, 0.6555]], "relaxed_in": "r²SCAN+rVV10", "starting_structure": "a guess, made by putting other elements into another crystal's structure, and relaxing or resizing it with learned potentials"}, "ground_state": {"method": "r²SCAN+rVV10", "program": "dft", "energy_above_hull_meV_per_atom": 92, "band_gap_eV": 1.82, "band_gap_with_spin_orbit_eV": 1.57, "magnetic_order": "none"}, "notes_on_the_results": {"notes": ["At their nearest, the two edges' k-points lie 0.29 Å⁻¹ apart.", "The remaining notes are on the crystal's structure and ground state.", "The crystal's relaxation moved far from the starting structure.", "Another structure of this formula, one built by analogy with a form of SrIn₂Te₄, in space group Cccm, lies 59 meV per atom below the crystal."]}, "run_times": {"this_property": ["HSE06 single point with band energies, 2 runs (7 atoms): 14 s (16 k-points, bands at 2 k-points) and 37 s (4×4×4 k-mesh, bands at 1 k-point) on 16 vCPUs (Intel Xeon).", "HSE06+SOC single point with band energies (7 atoms, 16 k-points, bands at 2 k-points): 89 s on 16 vCPUs (Intel Xeon).", "Together these used 37 vCPU-minutes."]}}